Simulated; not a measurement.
{"title": "Diffusion of Pd through Mo₃Si, as an interstitial", "series": ["Guests in Mo₃Si, between the sites", "Pd in silicides, between the sites"], "method": "Plane-wave PAW DFT in our DFT code, in a neutral periodic cell of the ideal crystal, of fixed size, at 0 K, with no zero-point energy or spin–orbit coupling. The learned potential PET-MAD-S 1.6 proposed starting structures, and gives none of the values. r²SCAN relaxed them with quicker settings: a 2×2×2 k-mesh, a smearing of 0.2 eV, coarser grids, larger cores for a host's late metals, and plane waves that fade out around 390 eV. r²SCAN's energies are single points at those structures, on a 5×5×5 mesh (interpolated from a coarser one) with that cutoff at 450 eV and a search for lower electronic and magnetic states, and are extrapolated from a smearing of 0.1 eV to none. PBEsol, RPBE and optB86b-vdW gave single points on the coarse mesh, with spin only where r²SCAN has moments and with those structures stretched to each one's own lattice, and take r²SCAN's correction for the mesh.", "search": "The potential found 11 forms and tried 55 paths between them. r²SCAN then made 26 relaxations, screened the saddles that could matter by single points, and made 10 climbing-image elastic bands, from bent starts. No saddle's vibrations were calculated. The search lets the guest push out a host atom that stays near, but adds no other defect to the ideal crystal. This is diffusion through the perfect lattice, while in a real film grain boundaries are often much faster.", "definitions": "The migration barrier is the highest saddle of the lowest path found on which the guest can travel without end, over the defect's lowest form. The highest saddle over the guest's own element is the solution energy plus the barrier. The guest comes from face-centred cubic Pd. A relaxation volume is by how much the defect would swell a free crystal, and directions are on the conventional cell's three axes.", "known_errors": "Interstitials' barriers in compounds haven't been checked against measurements. In tests, a final mesh 1.6 times as dense moved 9 barriers by 0.01 eV on average (0.4% of their size, and 0.03 eV at most), and 21 vacancies' formation energies by 0.03 eV on average (1.4% of their size, and 0.13 eV at most). Cells of twice the size moved 14 barriers by 0.09 eV on average (3.0% of their size, and 0.39 eV at most), and 12 vacancies' formation energies by 0.07 eV on average (2.3% of their size, and 0.29 eV at most). VASP in our DFT code's place moved 7 barriers by 0.01 eV on average (0.3% of their size, and 0.02 eV at most), and 4 vacancies' formation energies by 0.01 eV on average (0.3% of their size, and 0.02 eV at most). The search can miss a lower path or form. Of 53 routes that a test searched again, twice as hard and with other potentials, 4 ended with a saddle or a resting form over 0.1 eV lower, and 2 with one that much higher, by up to 23% of the barrier. ", "host": {"name": "Mo₃Si", "structure": "Cr₃Si type (A15)", "space_group": "Pm-3n (223)", "r²SCAN lattice constants, Å": [4.884, 4.884, 4.884], "r²SCAN bulk modulus, GPa": 264, "supercell": "128 sites, at least 13.81 Å from their images", "formation energy, eV per atom": {"r²SCAN": -0.33, "PBEsol": -0.37, "RPBE": -0.31, "optB86b-vdW": -0.31}, "r²SCAN mean Bader charges, e": {"Mo": 0.21, "Si": -0.62}, "r²SCAN chemical potentials, in eV from the pure elements'": {"Mo-rich": {"Mo": 0.0, "Si": -1.32}, "Si-rich": {"Mo": -0.44, "Si": 0.0}}}, "values": {"migration barrier, eV": {"r²SCAN": 1.37, "PBEsol": 1.37, "RPBE": 1.35, "optB86b-vdW": 1.33}, "solution energy, eV": {"r²SCAN": 6.06, "PBEsol": 5.89, "RPBE": 5.56, "optB86b-vdW": 5.68}, "highest saddle over the guest's own element, eV": {"r²SCAN": 7.43, "PBEsol": 7.26, "RPBE": 6.92, "optB86b-vdW": 7.01}, "directions": "That barrier is for travel in all three dimensions.", "agreement": "r²SCAN, PBEsol, RPBE and optB86b-vdW put the migration barrier from 1.33 to 1.37 eV, a spread of 3% of r²SCAN's value."}, "rates": {"about": "Each is log₁₀ of a rate in s⁻¹, as ν exp(−E/kT) with that functional's energy. ν is 2.2 THz, the frequency in a sine-shaped well of the limiting hop's r²SCAN height, length and mass. That leaves out the entropy and the number of equivalent hops, which can add two or more decades, and an error of 0.1 eV is 0.75 decades at 400 °C.", "one interstitial's passages over the highest saddle": {"100 °C": {"r²SCAN": -6.2, "PBEsol": -6.2, "RPBE": -5.9, "optB86b-vdW": -5.6}, "400 °C": {"r²SCAN": 2.1, "PBEsol": 2.1, "RPBE": 2.2, "optB86b-vdW": 2.4}, "800 °C": {"r²SCAN": 5.9, "PBEsol": 5.9, "RPBE": 6.0, "optB86b-vdW": 6.1}}}, "the lowest form, in r²SCAN": {"form": "The guest lies off the sites, 1.04 Å from the nearest. Empty or shared site: Mo (1.0 Å from the guest). An atom of Mo (2.9 Å from the guest) stands on a site of Si. An atom of Si lies off the sites, 2.11 Å from the guest.", "guest's nearest atoms' distances, Å": {"Si": [2.11, 2.21], "Mo": [2.48, 2.53, 2.64, 2.7, 2.71]}, "guest's Bader charge, e": -1.62, "guest's Bader volume, Å³": 16.4, "guest's moment, μB": 0.0, "relaxation volume, Å³": 23.1, "atoms around the guest (x y z from it, Å)": "Si 2.09 -0.04 -0.28; Si -1.70 1.41 -0.09; Mo -1.64 -1.41 1.21; Mo -1.63 -1.40 -1.32; Mo 1.12 2.39 -0.10; Mo 1.11 -2.47 -0.03; Mo -0.22 1.20 2.41; Mo -0.20 1.23 -2.53; Si 1.01 -1.27 2.35; Mo 1.02 -1.22 -2.39; Mo 2.27 1.15 2.28"}, "the highest saddle, in r²SCAN": {"on a hop in which": "the guest moves 2.44 Å", "guest's nearest atoms' distances, Å": {"Si": [2.04], "Mo": [2.32, 2.4, 2.4]}, "guest's Bader charge, e": -1.32, "guest's Bader volume, Å³": 16.1, "guest's moment, μB": 0.0, "relaxation volume, Å³": 25.4, "atoms around the guest (x y z from it, Å)": "Si -1.68 -1.16 0.00; Mo 0.27 2.31 0.00; Mo 1.80 -0.89 -1.32; Mo 1.80 -0.89 1.32; Mo -1.01 0.54 2.48; Mo -1.01 0.54 -2.48; Mo -2.20 1.76 0.00; Mo 2.67 1.74 0.00; Mo 0.26 -3.18 0.00; Mo -0.98 -1.93 -2.43; Mo -0.98 -1.93 2.43; Si 1.47 1.74 2.43; Si 1.47 1.74 -2.43"}, "path": {"about": "Energies here are r²SCAN's with the quicker settings, over form A, which is the lowest with the final ones. These hops can be repeated without end, and each round advances the guest by 2.44 Å along [0 0 1] on average.", "forms": {"A": {"energy, eV": 0.0, "form": "The guest lies off the sites, 1.04 Å from the nearest. Empty or shared site: Mo (1.0 Å from the guest). An atom of Mo (2.9 Å from the guest) stands on a site of Si. An atom of Si lies off the sites, 2.11 Å from the guest."}, "B": {"energy, eV": 0.73, "form": "The guest lies off the sites, 1.73 Å from the nearest."}}, "hops": [{"from": "B", "to": "B", "in which": "the guest moves 2.44 Å", "top, eV": 1.34}]}, "run_times": ["r²SCAN relaxation of the perfect supercell, in our DFT code (128 atoms): 153 s on 16 vCPUs (Intel Xeon).", "r²SCAN single points at the full cutoff, on the fine mesh with a search for lower electronic states, and on the coarse mesh, in our DFT code, 5 runs (128 to 129 atoms): 44 to 55 s each on one H100.", "single points in PBEsol, RPBE, optB86b-vdW, in our DFT code, 2 runs (128 to 129 atoms): 12 to 29 s each on one H100.", "relaxations of a reference crystal or molecule in each functional, in our DFT code, 8 runs (1 to 8 atoms): 5 to 21 s each on 8 vCPUs (AMD EPYC, Intel Xeon).", "a search for forms and paths with the learned potential PET-MAD-S 1.6, which only proposes structures (129 atoms): 1,565 s on 8 vCPUs (AMD EPYC).", "a stretch of the search for the lowest path, which is many r²SCAN relaxations and elastic bands, in our DFT code (129 atoms): 496 s on one H100."]}